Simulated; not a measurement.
{"title": "Ordered monolayers of R–COOH (R = butyl) on bare tetragonal SrTiO₃(001), TiO₂-ended", "method": "Plane-wave PAW DFT in VASP 6.6.1, at 0 K with no vibrations. rev-vdW-DF2 relaxed the structures, and r²SCAN+rVV10, optB88-vdW and BEEF-vdW are single points on those. The three vdW-DFs use VASP's recommended PAW datasets at 500 eV, and r²SCAN+rVV10 harder ones at 600 eV. The single points have real-space projectors, a dipole correction and on a metal a finer mesh of k-points than the relaxations. Smearing is Gaussian, of 0.15 eV on a metal and otherwise 0.03, and energies are extrapolated to none. At each density, rigid molecules with extended chains were packed from random starts, the learned potential PET-MAD-S with D3 relaxed and varied the best of those, and DFT relaxed the lowest few. The free molecule is the lowest of up to four conformers, with its chain extended. A second search on the potential began from the lowest arrangements of the heads and their protons that it had found with ethyl tails.", "known_errors": "This kind of calculation missed our marks against measured monolayers, each of which was compared at its measured density, or else at the one with the lowest energy per molecule. For 33 layers the change of work function was off by 0.5 to 0.6 eV (69 to 87%, by the functional), mostly too negative, which is about as poor as guessing one value. Only 8 of those were measured from a clean face, and there rev-vdW-DF2 was off by 0.4 eV (56%). The tilts of 22 were off by 23° (109%), mostly too large. The thicknesses of 13 were off by 18%, and the densities of 18 by 19%, both mostly too small. The energies are unchecked. A second, harder search of 55 random layers found a packing over 0.1 eV lower for 3 of them, by up to 0.3 eV (16%). It moved their changes of work function, which depend strongly on the packing, by about 0.14 eV (12%) on average, and by up to 1.6 eV. Finer k-points moved 16 layers' energies by at most 0.02 eV (0.3% on average). The layer is a perfect crystal with at most three molecules in its cell, on a flat face. So small a cell can space the heads unevenly, which overstates a layer's crowding. A real layer has disordered chains, domains and pinholes, and may rebuild the face, as thiolates do on Cu, Ag and Au by binding adatoms. The search started from the stated form of the head, with acidic protons free to move, so another form may be lower. No barrier to forming the layer, or to its falling apart, was calculated. The energies leave out the entropy that a gas loses on binding, and any solvent, so they don't by themselves say which density forms. ", "face": {"name": "bare tetragonal SrTiO₃(001), TiO₂-ended", "made": "The slab was cut from the bulk crystal, with 5 planes, of which the lowest 2 are held. Its back is bare and relaxed. It keeps the lattice constants of r²SCAN+rVV10, and was relaxed again in each layer's own cell.", "caveat": "This slab is the plain cut of the crystal's low-temperature form, and leaves out any reconstruction of the real face."}, "molecule": {"formula": "C₅H₁₀O₂", "smiles": "OC(=O)CCCC", "R": "butyl"}, "equation": "R–COOH → RCOO* + H*", "notation": "* marks what is on the face, and a negative energy is downhill from the clean face and the gas. The H* is on one of the face's anions. A tilt is from the face's normal, and the thickness runs from the clean face's highest atom to each molecule's highest, both other than H, and is averaged over the cell's molecules. The change of work function is that of the vacuum level over the face, against that under the slab. It leaves out band bending.", "layers": [{"molecules_per_nm²": 4.95, "area_per_molecule_Å²": 20.2, "molecules_in_the_cell": 3, "k_points": "3×2", "energy_of_the_equation_per_molecule_eV": {"rev-vdW-DF2": -1.98, "r²SCAN+rVV10": -2.19, "optB88-vdW": -2.23, "BEEF-vdW": -1.62}, "energy_per_area_in_rev-vdW-DF2_eV_per_nm²": -9.8, "change_of_work_function_eV": {"rev-vdW-DF2": -0.71, "r²SCAN+rVV10": -0.63, "optB88-vdW": -0.7, "BEEF-vdW": -0.61}, "tilt_of_each_tail_degrees": [30, 21, 32], "thickness_Å": 7.3, "gauche_bonds_within_the_cell's_tails": 0, "each_molecule's_bonds_to_the_face_Å": ["O–Ti 1.94", "O–Ti 2.04, O–Ti 2.06", "O–Ti 1.97"], "packings_relaxed_with_the_potential": 476, "DFT's_other_packings_above_it_eV_per_molecule": [0.03, 0.07]}, {"molecules_per_nm²": 3.3, "area_per_molecule_Å²": 30.3, "molecules_in_the_cell": 1, "k_points": "3×3", "energy_of_the_equation_per_molecule_eV": {"rev-vdW-DF2": -2.52, "r²SCAN+rVV10": -2.78, "optB88-vdW": -2.79, "BEEF-vdW": -2.13}, "energy_per_area_in_rev-vdW-DF2_eV_per_nm²": -8.3, "change_of_work_function_eV": {"rev-vdW-DF2": -0.79, "r²SCAN+rVV10": -0.73, "optB88-vdW": -0.78, "BEEF-vdW": -0.72}, "tilt_of_each_tail_degrees": [78], "thickness_Å": 4.7, "gauche_bonds_within_the_cell's_tails": 0, "each_molecule's_bonds_to_the_face_Å": ["O–Ti 2.06, O–Ti 2.06"], "packings_relaxed_with_the_potential": 212, "DFT's_other_packings_above_it_eV_per_molecule": [0.07, 0.1]}], "between_the_densities": {"molecules_per_nm²_with_the_lowest_energy_per_molecule": {"rev-vdW-DF2": 3.3, "r²SCAN+rVV10": 3.3, "optB88-vdW": 3.3, "BEEF-vdW": 3.3}, "one_density_is_within_0.05_eV_of_the_lowest_in_every_method": true, "energy_of_each_added_molecule_eV": {"from 3.30 to 4.95 per nm²": {"rev-vdW-DF2": -0.9, "r²SCAN+rVV10": -1.0, "optB88-vdW": -1.1, "BEEF-vdW": -0.6}}, "note": "An added molecule's energy is a small difference between two layers, which magnifies their errors several times."}, "structure_of_one_layer": {"molecules_per_nm²": 4.95, "cell_Å": [[5.502, 0.0, 0.0], [0.0, 11.005, 0.0], [0.0, 0.0, 36.0]], "atoms_Å": ["Ti 2.75 2.67 1.09 held", "Ti 5.50 10.92 1.09 held", "O 1.37 1.44 1.02 held", "O 4.13 4.18 1.00 held", "O 4.11 1.43 1.01 held", "O 1.38 4.19 1.01 held", "Sr 5.50 2.71 2.84 held", "Sr 2.74 10.96 2.84 held", "O 2.76 2.79 2.94 held", "O 5.49 0.02 2.94 held", "Ti 5.51 11.00 4.96", "Ti 2.72 2.73 4.93", "O 4.15 4.09 5.00", "O 1.31 1.43 4.80", "O 1.42 4.18 4.88", "O 4.08 1.33 4.95", "Sr 2.75 11.03 6.86", "Sr 5.48 2.76 6.78", "O 0.19 0.01 6.91", "O 2.57 2.60 6.87", "Ti 2.73 2.88 8.80", "Ti 5.39 11.12 8.92", "O 1.66 1.08 9.14", "O 4.02 4.20 8.34", "O 4.30 1.49 8.64", "O 1.25 3.89 8.79", "Ti 2.75 8.17 1.09 held", "Ti 5.50 5.42 1.09 held", "O 1.37 6.94 1.02 held", "O 4.13 9.68 1.00 held", "O 4.11 6.93 1.01 held", "O 1.38 9.69 1.01 held", "Sr 5.50 8.21 2.84 held", "Sr 2.74 5.46 2.84 held", "O 2.76 8.29 2.94 held", "O 5.49 5.52 2.94 held", "Ti 5.49 5.51 4.92", "Ti 2.73 8.26 4.94", "O 4.18 9.58 5.01", "O 1.33 6.94 4.83", "O 1.44 9.69 4.88", "O 4.08 6.85 4.93", "Sr 2.70 5.56 6.76", "Sr 5.52 8.29 6.87", "O 0.15 5.59 6.85", "O 2.60 8.19 6.92", "Ti 2.92 8.30 8.89", "Ti 5.36 5.43 8.78", "O 1.63 6.48 9.02", "O 4.01 9.72 8.65", "O 4.31 6.95 8.71", "O 1.17 9.28 9.01", "O 5.08 -0.04 10.82", "C 4.02 -0.16 11.59", "O 2.86 0.14 11.25", "C 4.30 -0.72 12.97", "C 3.10 -0.67 13.92", "C 3.42 -1.27 15.29", "C 2.23 -1.23 16.24", "H 5.18 -0.20 13.38", "H 4.63 -1.76 12.79", "H 2.77 0.38 14.04", "H 2.25 -1.19 13.46", "H 3.75 -2.31 15.16", "H 4.27 -0.73 15.74", "H 2.47 -1.68 17.22", "H 1.90 -0.19 16.42", "H 1.37 -1.78 15.83", "O 4.98 4.88 10.71", "C 4.42 3.84 11.21", "O 3.40 3.26 10.71", "C 5.00 3.29 12.49", "C 3.96 3.21 13.63", "C 4.55 2.63 14.92", "C 3.53 2.63 16.06", "H 5.86 3.91 12.79", "H 5.38 2.28 12.25", "H 3.57 4.23 13.83", "H 3.10 2.60 13.29", "H 4.90 1.60 14.73", "H 5.44 3.21 15.21", "H 3.94 2.16 16.97", "H 3.24 3.66 16.32", "H 2.62 2.09 15.78", "O 2.86 8.06 10.84", "C 1.83 7.81 11.61", "O 0.67 8.20 11.34", "C 2.11 6.96 12.83", "C 0.95 6.89 13.81", "C 1.26 6.07 15.06", "C 0.10 6.06 16.05", "H 3.04 7.34 13.30", "H 2.37 5.95 12.45", "H 0.66 7.92 14.10", "H 0.07 6.47 13.29", "H 1.51 5.04 14.77", "H 2.17 6.48 15.55", "H 0.32 5.43 16.93", "H -0.12 7.08 16.42", "H -0.82 5.67 15.58", "H 2.19 0.64 9.90", "H 2.19 5.89 9.57", "H 0.82 8.92 9.90"]}, "run_times": ["rev-vdW-DF2 relaxation of a molecule in VASP, with the learned potential PET-MAD-S choosing the steps, 2 runs (17 atoms): 191 to 204 s each on 32 vCPUs (AMD EPYC).", "single points of a molecule in VASP, in rev-vdW-DF2, optB88-vdW, BEEF-vdW (17 atoms): 233 s on 32 vCPUs (AMD EPYC).", "single points of a molecule in VASP, in r²SCAN+rVV10 (17 atoms): 247 s on 32 vCPUs (Intel Xeon).", "search over packings with the learned potential PET-MAD-S and D3, 6 runs (85 to 103 atoms): 805 to 2,353 s each on 32 vCPUs (AMD EPYC, Intel Xeon).", "rev-vdW-DF2 relaxation in VASP, with the learned potential PET-MAD-S choosing the steps, 6 runs (52 to 103 atoms): 430 to 1,005 s each on 32 vCPUs (AMD EPYC, Intel Xeon).", "single points in VASP, in rev-vdW-DF2, optB88-vdW, BEEF-vdW, 2 runs (52 to 103 atoms): 556 to 2,656 s each on 32 vCPUs (AMD EPYC).", "single points in VASP, in r²SCAN+rVV10, 4 runs (26 to 103 atoms): 366 to 1,266 s each on 32 vCPUs (AMD EPYC).", "single points in VASP, in rev-vdW-DF2, with spin (103 atoms): 755 s on 32 vCPUs (AMD EPYC).", "search over packings with the learned potential PET-MAD-S and D3, 6 runs (37 to 43 atoms): 197 to 551 s each on 16 vCPUs (AMD EPYC, Intel Xeon).", "rev-vdW-DF2 relaxation in VASP, with the learned potential PET-MAD-S choosing the steps, 5 runs (26 to 43 atoms): 251 to 612 s each on 16 vCPUs (AMD EPYC, Intel Xeon).", "single points in VASP, in rev-vdW-DF2, optB88-vdW, BEEF-vdW, 2 runs (26 to 43 atoms): 479 to 495 s each on 16 vCPUs (AMD EPYC).", "single points in VASP, in rev-vdW-DF2, with spin (43 atoms): 452 s on 16 vCPUs (AMD EPYC)."]}